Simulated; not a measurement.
{"formula": "Ba7Zr(BO3)6", "space_group": "R-3", "property": "elastic stiffness", "method": {"name": "r²SCAN, from the stresses under strains of about 1% with the atoms relaxed, at 0 K", "program": "dft", "known_error": "In our tests of r²SCAN on semiconductors and insulators without moments, the bulk modulus was typically 6% from the measured one (167 crystals), and the shear modulus 4%, mostly too high (57)."}, "notes": ["The constants are the independent ones, in Voigt's notation, with x along a and y in the plane of a and b.", "The first three moduli are a polycrystal's, as Hill's means of Reuss's and Voigt's bounds, and they give the sound speeds and the Debye temperature. The hydrostatic bulk modulus is a single crystal's, in the limit of zero pressure. The minimum conductivity is Cahill's estimate of what vibrations alone would carry in the same solid fully disordered, at high temperature, and isn't the crystal's.", "An elastically stable crystal can still have unstable vibrations.", "The remaining notes are on the crystal's structure and ground state.", "The gap in r²SCAN is typically 20 to 30% too narrow, by our tests."], "structure": {"cell": {"a": 13.146, "c": 9.697}, "sites": [["Ba", "3a", 0, 0, 0], ["Ba", "18f", 0.0396, 0.4667, 0.309], ["Zr", "3b", 0, 0, 0.5], ["B", "18f", 0.0583, 0.1952, 0.248], ["O", "18f", -0.0032, 0.7459, 0.7961], ["O", "18f", 0.0382, 0.1495, 0.3839], ["O", "18f", 0.0443, 0.8656, 0.1677]], "relaxed_in": "r²SCAN", "starting_structure": "a guess, made by putting other elements into another crystal's structure, and relaxing or resizing it with learned potentials"}, "values": {"bulk_modulus_GPa": 58.1, "shear_modulus_GPa": 30.2, "young_modulus_GPa": 77.2, "poisson_ratio": 0.28, "elastically_stable": true, "elastic_constants_GPa": {"C11": 87.5, "C12": 28.7, "C13": 45.1, "C33": 125, "C44": 31.5, "C14": -3.1, "C15": 1.5}, "density_g_per_cm3": 4.82, "hydrostatic_bulk_modulus_GPa": 56.3, "bulk_modulus_bounds_GPa": [56.3, 59.8], "shear_modulus_bounds_GPa": [29.8, 30.6], "universal_anisotropy_index": 0.19, "bulk_over_shear_modulus": 1.92, "young_moduli_along_x_y_z_GPa": [68.6, 68.6, 90.5], "linear_compressibilities_along_x_y_z_per_TPa": [7.65, 7.65, 2.47], "longitudinal_sound_speed_km_per_s": 4.51, "transverse_sound_speed_km_per_s": 2.5, "mean_sound_speed_km_per_s": 2.79, "debye_temperature_K": 336, "minimum_lattice_thermal_conductivity_W_per_m_K": 0.87}, "ground_state": {"method": "r²SCAN", "program": "dft", "energy_above_hull_meV_per_atom": 0, "magnetic_order": "none"}, "run_times": {"this_property": ["r²SCAN relaxation in a fixed cell for the elastic constants, 5 runs (32 atoms, 54 k-points): from 12 s (3 steps) to 40 s (6 steps) on 16 vCPUs (AMD EPYC), summing to 2.8 min."]}}